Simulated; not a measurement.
{"material": "R-3m NaYS₂(10-14) on P-3m1 Ba₃MgNb₂O₉(01-11)", "family": "junctions of semiconductors and insulators", "design": {"substrate": "Ba3MgNb2O9", "film": "NaYS2", "fit": 1}, "method": "One abrupt interface between two stoichiometric slabs in vacuum, at 0 K, with the film strained to the substrate. Indices are on the axes of each space group's standard setting. Each crystal was relaxed beforehand in r²SCAN+rVV10 in VASP. The learned potential PET-MAD ranked its faces and endings, and with D3 chose the arrangement, and but for magnetic metals and some other magnets set the film's thinning and inner displacements and each slab's far face, which DFT holds as they are. r²SCAN+rVV10 in our DFT code (PAW, 480 eV, dipole correction) relaxed up to 6 Å on each side of the interface, and the same atoms of each slab alone, for up to three pairs of endings. The values are those of the pair with the highest work of separation less the cost of its two cuts, which is the potential's less what the bare slabs gain in DFT. Band edges are those of the unstrained bulk crystals in HSE06, plus any spin–orbit shift from r²SCAN in VASP, lined up by the atoms' potentials in each slab's middle, and followed to the interface along any field there.", "check_against_measurements": {"summary": "The valence offsets were compared with published measurements on 103 pairs, whatever face was measured, and the conduction offsets on 40, many of them derived from measured gaps. They were 0.91 and 0.93 eV off (root mean square). Half of the valence offsets were within 0.38 eV, but 19 missed by over 1 eV, and the worst by 3.9 eV. Sorted afterwards, those with a face that is said to be made neutral by a partly filled plane, or with a warning of a field, did no better than predicting no change, and those with a gap of over 6 eV were about 1.2 eV off. The work and the dipole are unchecked. About a fifth of the library was added after this comparison: most of its magnets, ordered alloys and semimetals, every crystal of over 24 atoms, and those with Pr, Nd or a noble gas.", "properties": {"valence offset": {"bar": "missed, with a mean error in a change of 0.92 eV, against a bar of 0.35 and 1.76 for predicting no change", "least_change_taken_as_resolved": "0.95 eV"}, "conduction offset": {"bar": "missed, with a mean error in a change of 0.70 eV, against a bar of 0.35 and 1.42 for predicting no change", "least_change_taken_as_resolved": "0.95 eV"}}}, "known_limit": "Our DFT code often warns that a k-mesh, which is shifted off Γ, lacks the crystal's symmetry. For 107 bulk crystals with that warning, the HSE06 gaps were within 0.1 eV of VASP's. Its effect on the slabs is untested.", "warnings": ["Nothing tests how far the two crystals would react in time, or whether this interface could be grown. Other faces, endings or oxygen contents can give very different values."], "substrate": {"formula": "Ba3MgNb2O9", "space_group": "P-3m1", "lattice_lengths_A": [5.762, 5.762, 7.072], "face": "(01-11)", "cells_in_the_ending": 1, "outer_planes_before_relaxing": "MgNb₂O₆, Ba₃O₃ at 2.1 Å", "on_the_relaxed_bare_face": "each element's outermost atom lies at a depth of 0.0 Å for O, 0.0 Å for Mg, 0.1 Å for Nb and 1.9 Å for Ba", "hse06_gap_eV": 4.26, "r2scan_rvv10_gap_without_spin_orbit_coupling_eV": 3.29, "spin_orbit_coupling_included": true, "bare_ionisation_energy_eV": 7.3, "bare_electron_affinity_eV": 3.04}, "film": {"formula": "NaYS2", "space_group": "R-3m", "lattice_lengths_A": [3.959, 3.959, 19.667], "face": "(10-14)", "cells_in_the_ending": 1, "outer_planes_before_relaxing": "NaYS₂, NaYS₂ at 2.9 Å", "on_the_relaxed_bare_face": "each element's outermost atom lies at a depth of 0.0 Å for S, 0.1 Å for Na and 0.3 Å for Y", "note": "The lattice lengths are the unstrained crystal's, and the bare levels the strained film's.", "hse06_gap_eV": 3.18, "r2scan_rvv10_gap_without_spin_orbit_coupling_eV": 2.63, "spin_orbit_coupling_included": true, "bare_ionisation_energy_eV": 5.81, "bare_electron_affinity_eV": 2.63}, "fit": "3 cells of NaYS₂(10-14) on 2 of Ba₃MgNb₂O₉(01-11), with [12-3-1] along [1-213], in 99.7 Å² and 234 atoms; the film is strained by +3.0% and +2.0% in the plane and −0.9% along its normal", "values": {"valence_offset_eV": 1.97, "conduction_offset_eV": 0.89, "work_of_separation_J_per_m2": 1.57, "shortest_distance_across_A": 2.41, "interface_dipole_eV": 0.48, "alignment": "staggered (type II), with the lower conduction edge in Ba₃MgNb₂O₉ and the higher valence edge in NaYS₂"}, "standard_errors": {}, "definitions": {"valence_offset_eV": "The film's valence edge less the substrate's.", "conduction_offset_eV": "The film's conduction edge less the substrate's.", "work_of_separation_J_per_m2": "The energy to part the interface into two relaxed slabs, with the film still strained.", "shortest_distance_across_A": "The shortest distance between an atom of the substrate and one of the film.", "interface_dipole_eV": "How far joining raises the film's levels against the substrate's, from where a common vacuum level puts them."}, "search": ["the learned potential PET-MAD, with D3's dispersion, relaxed 32 placings of 2 pairs of endings, and has a work of separation of 1.60 J/m² for this one", "Ba₃MgNb₂O₉ ends, before relaxing and in one cell of its face, in MgNb₂O₆, Ba₃O₃ at 2.1 Å", "NaYS₂ ends, before relaxing and in one cell of its face, in NaYS₂, NaYS₂ at 2.9 Å"], "other_endings": ["in the same DFT with Ba₃MgNb₂O₉ ending in Ba₃O₃, MgNb₂O₆ at 2.1 Å, which ranks 0.44 J/m² behind: valence offset +1.52 eV, conduction offset +0.44 eV, dipole +2.54 eV and work of separation 1.14 J/m², with a bare ionisation energy of 4.79 eV for Ba₃MgNb₂O₉ and Y–O nearest across (its joined cell's furthest atom, of O, moved 0.35 Å)"], "bonding": "shortest distance across 2.41 Å (S–Nb, the film's atom first); contacts within 1.17 times their covalent radii and 0.7 Å of both atoms' shortest: S–Nb 4.0 per nm² at 2.41–2.52 Å, S–Mg 2.0 per nm² at 2.47 Å, Y–O 12.0 per nm² at 2.53–2.90 Å", "structure": {"cell_A": [[-2.881, 8.655, 0.0], [-11.524, 0.0, 0.0], [0.0, 0.0, 51.2]], "symbols": "O Ba Ba Ba O O Nb O O Mg O O O O Nb O Ba Ba O Ba O Nb O O Mg O O O O Nb O Ba Ba O Ba O Nb O O Mg O O O O Nb O Ba Ba O Ba O Nb O O Mg O O O O Nb O Ba Ba O Ba O Nb O O Mg O O O O Nb O Ba Ba Ba O O Nb O O Mg O O O O Nb O Ba Ba O Ba O Nb O O Mg O O O O Nb O Ba Ba O Ba O Nb O O Mg O O O O Nb O Ba Ba O Ba O Nb O O Mg O O O O Nb O Ba Ba O Ba O Nb O O Mg O O O O Nb S Na Y S S Na Y S S Na Y S S Na Y S S Na Y S S Na Y S S Na Y S S Na Y S S Na Y S S Na Y S S Na Y S S Na Y S S Na Y S S Na Y S S Na Y S S Na Y S S Na Y S S Na Y S S Na Y S S Na Y S S Na Y S", "substrate_atoms": 150, "positions_from_the_learned_potential_A": [[-11.52, 8.63, 6.81], [-2.88, 8.61, 7.01], [-11.52, 5.96, 6.97], [-2.88, 2.68, 6.98], [-2.88, 5.72, 6.95], [-11.52, 2.83, 6.94], [-11.52, 2.82, 8.87], [-10.05, 7.13, 8.92], [-13.0, 7.13, 8.92], [-11.52, 8.63, 8.9], [-4.34, 4.29, 8.92], [-1.43, 4.28, 8.92], [-4.36, 1.47, 8.93], [-1.4, 1.47, 8.93], [-2.88, 5.79, 8.93], [-2.88, 5.7, 10.9], [-11.52, 5.74, 10.99], [-2.88, 2.87, 11.0], [-11.52, 2.85, 10.98], [-2.88, 8.61, 10.98], [-11.52, 8.64, 11.05], [-11.52, 8.55, 12.97], [-12.93, 4.24, 13.01], [-10.12, 4.24, 13.01], [-2.88, 5.74, 13.02], [-1.44, 1.41, 13.02], [-4.32, 1.41, 13.02], [-10.12, 7.24, 13.03], [-12.93, 7.24, 13.03], [-11.52, 2.93, 13.07], [-11.52, 2.85, 14.99], [-2.88, 2.86, 15.06], [-2.88, 8.63, 15.06], [-11.52, 8.63, 15.06], [-11.52, 5.75, 15.06], [-2.88, 5.76, 15.12], [-2.88, 5.68, 17.05], [-4.28, 1.37, 17.09], [-1.48, 1.37, 17.09], [-11.52, 2.86, 17.1], [-12.96, 7.19, 17.1], [-10.08, 7.19, 17.1], [-1.48, 4.36, 17.11], [-4.28, 4.36, 17.11], [-2.88, 0.05, 17.15], [-11.52, 8.62, 19.07], [-11.52, 5.75, 19.14], [-2.88, 8.64, 19.13], [-2.88, 5.75, 19.14], [-2.88, 2.87, 19.14], [-11.52, 2.88, 19.2], [-11.52, 2.81, 21.1], [-10.04, 7.14, 21.17], [-13.01, 7.15, 21.17], [-11.52, 8.64, 21.17], [-4.33, 4.32, 21.18], [-1.44, 4.31, 21.18], [-4.36, 1.49, 21.17], [-1.39, 1.48, 21.19], [-2.88, 5.83, 21.22], [-2.87, 5.73, 23.15], [-2.9, 2.87, 23.21], [-11.52, 5.78, 23.21], [-11.56, 2.87, 23.24], [-2.88, 8.64, 23.22], [-2.91, 0.04, 23.28], [-11.55, 8.6, 25.24], [-1.41, 4.23, 25.35], [-10.22, 4.34, 25.23], [-2.9, 5.77, 25.26], [-1.59, 1.55, 25.31], [-4.36, 1.41, 25.37], [-10.07, 7.31, 25.34], [-12.77, 7.12, 25.31], [-11.48, 2.93, 25.25], [-5.76, 8.63, 6.81], [-8.64, 8.61, 7.01], [-5.76, 5.96, 6.97], [-8.64, 2.68, 6.98], [-8.64, 5.72, 6.95], [-5.76, 2.83, 6.94], [-5.76, 2.82, 8.87], [-4.28, 7.13, 8.92], [-7.24, 7.13, 8.92], [-5.76, 8.63, 8.9], [-10.1, 4.29, 8.92], [-7.19, 4.28, 8.92], [-10.13, 1.47, 8.93], [-7.16, 1.47, 8.93], [-8.64, 5.79, 8.93], [-8.64, 5.7, 10.9], [-5.76, 5.74, 10.99], [-8.64, 2.87, 11.0], [-5.76, 2.85, 10.98], [-8.64, 8.61, 10.98], [-5.76, 8.64, 11.05], [-5.76, 8.55, 12.97], [-7.16, 4.24, 13.01], [-4.36, 4.24, 13.01], [-8.64, 5.74, 13.02], [-7.2, 1.41, 13.02], [-10.08, 1.41, 13.02], [-4.36, 7.24, 13.03], [-7.16, 7.24, 13.03], [-5.76, 2.93, 13.07], [-5.76, 2.85, 14.99], [-8.64, 2.86, 15.06], [-8.64, 8.63, 15.06], [-5.76, 8.63, 15.06], [-5.76, 5.75, 15.06], [-8.64, 5.76, 15.12], [-8.64, 5.68, 17.05], [-10.04, 1.37, 17.09], [-7.24, 1.37, 17.09], [-5.76, 2.86, 17.1], [-7.2, 7.19, 17.1], [-4.32, 7.19, 17.1], [-7.24, 4.36, 17.11], [-10.04, 4.36, 17.11], [-8.64, 0.05, 17.15], [-5.76, 8.62, 19.07], [-5.76, 5.75, 19.14], [-8.64, 8.64, 19.13], [-8.64, 5.75, 19.14], [-8.64, 2.87, 19.14], [-5.76, 2.88, 19.2], [-5.76, 2.8, 21.12], [-4.28, 7.14, 21.18], [-7.24, 7.14, 21.17], [-5.76, 8.65, 21.17], [-10.09, 4.3, 21.19], [-7.21, 4.31, 21.18], [-10.13, 1.49, 21.21], [-7.17, 1.49, 21.19], [-8.64, 5.83, 21.22], [-8.65, 5.75, 23.15], [-8.62, 2.87, 23.22], [-5.76, 5.76, 23.23], [-5.75, 2.86, 23.22], [-5.76, 0.0, 23.22], [-11.52, 8.65, 23.3], [-5.72, 8.56, 25.2], [-7.15, 4.27, 25.16], [-4.26, 4.12, 25.29], [-8.62, 5.75, 25.23], [-7.1, 1.36, 25.28], [-10.13, 1.42, 25.18], [-4.36, 7.27, 25.16], [-7.26, 7.38, 25.31], [-5.81, 2.97, 25.32], [-9.06, 0.42, 44.39], [-11.85, 6.1, 44.31], [-8.86, 3.1, 44.13], [-8.78, 5.9, 44.24], [-9.01, 3.25, 41.51], [-8.89, 0.25, 41.54], [-8.93, 6.05, 41.53], [-11.68, 5.92, 41.46], [-8.98, 6.09, 38.78], [-8.87, 3.11, 38.72], [-11.75, 5.99, 38.72], [-8.77, 0.12, 38.67], [-11.83, 6.07, 35.99], [-8.85, 5.97, 35.94], [-8.85, 0.19, 35.94], [-8.74, 2.98, 35.88], [-8.92, 0.27, 33.21], [-11.7, 5.94, 33.15], [-8.82, 3.05, 33.15], [-8.71, 5.84, 33.1], [-8.88, 3.11, 30.46], [-8.72, 0.09, 30.42], [-8.8, 5.93, 30.36], [-11.53, 5.76, 30.12], [-8.79, 5.85, 27.69], [-5.72, 5.78, 27.64], [-8.63, 8.6, 27.01], [-11.43, 8.62, 27.72], [-3.3, 6.19, 44.39], [-3.21, 3.21, 44.31], [-0.22, 0.21, 44.13], [-11.66, 3.01, 44.24], [-0.37, 0.37, 41.51], [-3.13, 6.02, 41.54], [-11.81, 3.16, 41.53], [-3.04, 3.04, 41.46], [-11.86, 3.21, 38.78], [-0.23, 0.22, 38.72], [-3.11, 3.11, 38.72], [-3.0, 5.89, 38.67], [-3.19, 3.18, 35.99], [-11.73, 3.08, 35.94], [-3.08, 5.96, 35.94], [-0.1, 0.09, 35.88], [-3.16, 6.04, 33.21], [-3.06, 3.05, 33.15], [-0.18, 0.17, 33.15], [-11.59, 2.95, 33.1], [-0.23, 0.23, 30.45], [-2.97, 5.83, 30.39], [-11.69, 3.03, 30.4], [-2.88, 2.87, 30.14], [-11.59, 2.93, 27.71], [-8.62, 2.9, 27.64], [-11.61, 5.82, 27.19], [-2.78, 5.62, 27.72], [-6.18, 3.3, 44.39], [-6.09, 0.33, 44.31], [-5.98, 5.98, 44.13], [-3.02, 0.13, 44.24], [-6.13, 6.14, 41.51], [-6.01, 3.13, 41.54], [-3.16, 0.28, 41.53], [-5.92, 0.15, 41.46], [-3.22, 0.32, 38.78], [-5.99, 5.99, 38.72], [-5.99, 0.22, 38.72], [-5.88, 3.01, 38.67], [-6.07, 0.3, 35.99], [-3.08, 0.2, 35.94], [-5.96, 3.08, 35.94], [-5.86, 5.86, 35.88], [-6.04, 3.16, 33.21], [-5.94, 0.17, 33.15], [-5.94, 5.94, 33.15], [-2.95, 0.07, 33.1], [-6.0, 6.0, 30.45], [-5.84, 2.96, 30.43], [-3.05, 0.16, 30.39], [-8.63, 8.65, 30.13], [-2.96, 0.12, 27.72], [-2.88, 8.54, 27.61], [-2.88, 2.93, 27.01], [-5.68, 2.76, 27.72]], "relaxed_positions_A": [[-11.52, 8.63, 6.81], [-2.88, 8.61, 7.01], [-11.52, 5.96, 6.97], [-2.88, 2.68, 6.98], [-2.88, 5.72, 6.95], [-11.52, 2.83, 6.94], [-11.52, 2.82, 8.87], [-10.05, 7.13, 8.92], [-13.0, 7.13, 8.92], [-11.52, 8.63, 8.9], [-4.34, 4.29, 8.92], [-1.43, 4.28, 8.92], [-4.36, 1.47, 8.93], [-1.4, 1.47, 8.93], [-2.88, 5.79, 8.93], [-2.88, 5.7, 10.9], [-11.52, 5.74, 10.99], [-2.88, 2.87, 11.0], [-11.52, 2.85, 10.98], [-2.88, 8.61, 10.98], [-11.52, 8.64, 11.05], [-11.52, 8.55, 12.97], [-12.93, 4.24, 13.01], [-10.12, 4.24, 13.01], [-2.88, 5.74, 13.02], [-1.44, 1.41, 13.02], [-4.32, 1.41, 13.02], [-10.12, 7.24, 13.03], [-12.93, 7.24, 13.03], [-11.52, 2.93, 13.07], [-11.52, 2.85, 14.99], [-2.88, 2.86, 15.06], [-2.88, 8.63, 15.06], [-11.52, 8.63, 15.06], [-11.52, 5.75, 15.06], [-2.88, 5.76, 15.12], [-2.88, 5.68, 17.05], [-4.28, 1.37, 17.09], [-1.48, 1.37, 17.09], [-11.52, 2.86, 17.1], [-12.96, 7.19, 17.1], [-10.08, 7.19, 17.1], [-1.48, 4.36, 17.11], [-4.28, 4.36, 17.11], [-2.88, 0.05, 17.15], [-11.52, 8.62, 19.07], [-11.52, 5.75, 19.14], [-2.88, 8.64, 19.13], [-2.88, 5.75, 19.14], [-2.88, 2.87, 19.14], [-11.52, 2.88, 19.2], [-11.52, 2.81, 21.11], [-10.04, 7.14, 21.16], [-13.01, 7.15, 21.17], [-11.52, 8.64, 21.18], [-4.32, 4.32, 21.17], [-1.44, 4.31, 21.17], [-4.36, 1.49, 21.16], [-1.39, 1.48, 21.19], [-2.89, 5.83, 21.23], [-2.87, 5.74, 23.15], [-2.9, 2.86, 23.21], [-11.52, 5.78, 23.21], [-11.55, 2.87, 23.24], [-2.88, 8.64, 23.22], [-2.91, 0.05, 23.28], [-11.54, 8.59, 25.24], [-1.42, 4.22, 25.32], [-10.23, 4.34, 25.22], [-2.9, 5.77, 25.26], [-1.58, 1.55, 25.29], [-4.36, 1.42, 25.34], [-10.06, 7.32, 25.32], [-12.77, 7.13, 25.3], [-11.49, 2.93, 25.25], [-5.76, 8.63, 6.81], [-8.64, 8.61, 7.01], [-5.76, 5.96, 6.97], [-8.64, 2.68, 6.98], [-8.64, 5.72, 6.95], [-5.76, 2.83, 6.94], [-5.76, 2.82, 8.87], [-4.28, 7.13, 8.92], [-7.24, 7.13, 8.92], [-5.76, 8.63, 8.9], [-10.1, 4.29, 8.92], [-7.19, 4.28, 8.92], [-10.13, 1.47, 8.93], [-7.16, 1.47, 8.93], [-8.64, 5.79, 8.93], [-8.64, 5.7, 10.9], [-5.76, 5.74, 10.99], [-8.64, 2.87, 11.0], [-5.76, 2.85, 10.98], [-8.64, 8.61, 10.98], [-5.76, 8.64, 11.05], [-5.76, 8.55, 12.97], [-7.16, 4.24, 13.01], [-4.36, 4.24, 13.01], [-8.64, 5.74, 13.02], [-7.2, 1.41, 13.02], [-10.08, 1.41, 13.02], [-4.36, 7.24, 13.03], [-7.16, 7.24, 13.03], [-5.76, 2.93, 13.07], [-5.76, 2.85, 14.99], [-8.64, 2.86, 15.06], [-8.64, 8.63, 15.06], [-5.76, 8.63, 15.06], [-5.76, 5.75, 15.06], [-8.64, 5.76, 15.12], [-8.64, 5.68, 17.05], [-10.04, 1.37, 17.09], [-7.24, 1.37, 17.09], [-5.76, 2.86, 17.1], [-7.2, 7.19, 17.1], [-4.32, 7.19, 17.1], [-7.24, 4.36, 17.11], [-10.04, 4.36, 17.11], [-8.64, 0.05, 17.15], [-5.76, 8.62, 19.07], [-5.76, 5.75, 19.14], [-8.64, 8.64, 19.13], [-8.64, 5.75, 19.14], [-8.64, 2.87, 19.14], [-5.76, 2.88, 19.2], [-5.76, 2.8, 21.13], [-4.28, 7.15, 21.17], [-7.24, 7.14, 21.17], [-5.76, 8.64, 21.18], [-10.09, 4.31, 21.19], [-7.21, 4.31, 21.17], [-10.13, 1.49, 21.2], [-7.17, 1.49, 21.18], [-8.64, 5.83, 21.23], [-8.64, 5.75, 23.15], [-8.62, 2.86, 23.23], [-5.76, 5.75, 23.24], [-5.74, 2.87, 23.2], [-5.76, -0.0, 23.22], [-11.52, 8.67, 23.3], [-5.73, 8.56, 25.2], [-7.13, 4.27, 25.15], [-4.26, 4.12, 25.27], [-8.62, 5.74, 25.23], [-7.1, 1.37, 25.26], [-10.13, 1.42, 25.18], [-4.37, 7.27, 25.15], [-7.25, 7.38, 25.3], [-5.8, 2.96, 25.33], [-9.06, 0.41, 44.41], [-11.85, 6.09, 44.32], [-8.86, 3.1, 44.15], [-8.77, 5.89, 44.26], [-9.01, 3.25, 41.53], [-8.89, 0.24, 41.55], [-8.92, 6.04, 41.54], [-11.68, 5.92, 41.47], [-8.97, 6.09, 38.79], [-8.87, 3.1, 38.74], [-11.75, 5.99, 38.74], [-8.76, 0.12, 38.68], [-11.83, 6.06, 36.0], [-8.84, 5.96, 35.95], [-8.84, 0.19, 35.95], [-8.73, 2.98, 35.9], [-8.92, 0.27, 33.22], [-11.7, 5.94, 33.16], [-8.81, 3.05, 33.16], [-8.71, 5.83, 33.11], [-8.88, 3.11, 30.46], [-8.72, 0.1, 30.44], [-8.78, 5.92, 30.38], [-11.53, 5.76, 30.13], [-8.79, 5.85, 27.69], [-5.72, 5.78, 27.65], [-8.63, 8.59, 27.04], [-11.43, 8.64, 27.72], [-3.29, 6.18, 44.41], [-3.2, 3.21, 44.32], [-0.22, 0.21, 44.15], [-11.66, 3.01, 44.26], [-0.37, 0.36, 41.53], [-3.13, 6.01, 41.55], [-11.8, 3.16, 41.54], [-3.04, 3.03, 41.47], [-11.86, 3.21, 38.79], [-0.23, 0.22, 38.74], [-3.11, 3.1, 38.74], [-3.0, 5.89, 38.68], [-3.19, 3.18, 36.0], [-11.72, 3.08, 35.95], [-3.08, 5.96, 35.95], [-0.09, 0.09, 35.9], [-3.16, 6.04, 33.22], [-3.05, 3.05, 33.16], [-0.17, 0.16, 33.16], [-11.59, 2.95, 33.11], [-0.23, 0.23, 30.46], [-2.98, 5.83, 30.41], [-11.68, 3.02, 30.42], [-2.87, 2.87, 30.13], [-11.58, 2.93, 27.71], [-8.62, 2.92, 27.66], [-11.61, 5.83, 27.25], [-2.78, 5.64, 27.72], [-6.18, 3.3, 44.41], [-6.08, 0.32, 44.32], [-5.98, 5.98, 44.15], [-3.01, 0.12, 44.26], [-6.13, 6.13, 41.53], [-6.01, 3.13, 41.55], [-3.16, 0.27, 41.54], [-5.92, 0.15, 41.47], [-3.21, 0.32, 38.79], [-5.99, 5.99, 38.74], [-5.99, 0.22, 38.74], [-5.88, 3.0, 38.68], [-6.07, 0.29, 36.0], [-3.08, 0.19, 35.95], [-5.96, 3.08, 35.95], [-5.85, 5.86, 35.9], [-6.04, 3.15, 33.22], [-5.93, 0.17, 33.16], [-5.93, 5.93, 33.16], [-2.95, 0.06, 33.11], [-5.99, 6.0, 30.46], [-5.84, 2.96, 30.45], [-3.04, 0.15, 30.41], [-8.63, 8.64, 30.11], [-2.95, 0.13, 27.71], [-2.88, 8.55, 27.63], [-2.89, 2.95, 27.05], [-5.7, 2.77, 27.72]], "largest_force_eV_per_A": 0.009}, "run_times": ["structure search with the learned potential PET-MAD and D3 (234 atoms): 638 s on 16 vCPUs (AMD EPYC).", "r²SCAN+rVV10 potentials and edges of a bulk crystal in our DFT code, 2 runs (4 to 15 atoms): 6 to 8 s each on 16 vCPUs (AMD EPYC).", "HSE06 band edges of a bulk crystal in our DFT code, 2 runs (4 to 15 atoms): 6 to 10 s each on 16 vCPUs (AMD EPYC).", "r²SCAN+rVV10 relaxation of a slab in our DFT code, 5 runs (84 to 234 atoms): 36 to 916 s each on 16 vCPUs (AMD EPYC, Intel Xeon).", "r²SCAN+rVV10 single point of a slab in our DFT code, 5 runs (84 to 234 atoms): 52 to 291 s each on 16 vCPUs (AMD EPYC, Intel Xeon)."]}